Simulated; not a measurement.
{"formula": "SrPtPoO6", "space_group": "P312", "property": "orbital make-up of the electronic states", "method": {"name": "r²SCAN, with Löwdin's projections of the states", "program": "our DFT code", "known_error": "In our tests on 61 crystals, our DFT code and VASP agreed within 0.05 eV on a centre and 1 point on a share nine times in ten, but another choice of orbitals often changes a share by 10 to 60% of itself, and typically moves a centre by 0.1 eV, or by 0.3 for an early metal's d and 0.7 for a metal's p."}, "notes": ["Our DFT code projects the states on free atoms' orbitals, made orthogonal by Löwdin's method, and our own script averages over energy, so counts and shares are approximate.", "A shell's centre is the mean energy of the middle 80% of its filled states, over all its element's atoms, and its marks are the means around their 10% and 90% points. Its count includes its share of the bonds, so a formally empty shell has one too.", "What a shell has below the lowest energy that is counted, as in the 2s bands of N, O and F, is left out, so its count can be short.", "Energies are from the valence-band top, and states are counted down to −12 eV. A shell may have gaps between its marks, so its centre is a mean and needn't be a level. Weight in a distant band can pull a mark far out, and the centre too.", "The shares of the highest filled and the lowest empty state are means over any states that are degenerate with them. Those within 0.3 eV can differ, since a flatter band nearby can outweigh that state.", "The rest of the states lies in shells that aren't named, such as most elements' outer s, or in no orbital, as between the atoms. Most metals' empty p shells aren't projected on, so their neighbours' counts and shares take in part of that weight.", "The empty d shell of Sr is projected on for the shares, and not for the counts.", "The d shell of Sr is wide enough to take in part of the neighbours' states, so its weight in the filled states can be too high.", "These states are calculated without spin–orbit coupling, which would split Po 6p and Pt 5d.", "The remaining notes are on the crystal's structure and ground state.", "Nearly all the compounds of Po from which the hull is built are copies of like elements' compounds, so a missing competing phase is likelier than usual.", "In our tests on compounds of Rh, Ir, Pd, Pt or Au with oxygen or a halogen, the gap in r²SCAN was typically 30 to 50% narrower than HSE06's, which may itself be too wide."], "values": {"filled_shells": {"Pt 5d": {"electrons_per_atom": 7.5, "centre_eV": -3.8, "lower_mark_eV": -6.3, "upper_mark_eV": -0.3}, "Po 6p": {"electrons_per_atom": 1.4, "centre_eV": -5.22, "lower_mark_eV": -6.5, "upper_mark_eV": -2.3}, "O 2p": {"electrons_per_atom": 4.9, "centre_eV": -2.96, "lower_mark_eV": -5.9, "upper_mark_eV": -0.8}}, "shares_within_0.3_eV_of_the_valence_band_top_percent": {"O 2p": 59, "Pt 5d": 37, "Po 6p": 1, "Sr 4d": 1, "the rest": 2}, "shares_within_0.3_eV_of_the_conduction_band_bottom_percent": {"O 2p": 60, "Pt 5d": 10, "Sr 4d": 2, "the rest": 28}, "shares_of_the_highest_filled_state_percent": {"O 2p": 61, "Pt 5d": 36, "Po 6p": 1, "the rest": 2}, "shares_of_the_lowest_empty_state_percent": {"O 2p": 54, "Pt 5d": 12, "Sr 4d": 1, "the rest": 33}}, "structure": {"cell": {"a": 5.383, "c": 5.378}, "sites": [["Sr", "1a", 0, 0, 0], ["Pt", "1d", "1/3", "2/3", 0.5], ["Po", "1f", "2/3", "1/3", 0.5], ["O", "6l", 0.0128, 0.3719, 0.706]], "relaxed_in": "r²SCAN", "starting_structure": "a guess, made by putting other elements into another crystal's structure, with its cell estimated from like compounds, by learned potentials and a fit to DFT's volumes"}, "ground_state": {"method": "r²SCAN", "program": "our DFT code", "energy_above_hull_meV_per_atom": 0, "magnetic_order": "none"}, "run_times": {"this_property": ["Our DFT code, r²SCAN single point with density of states, 2 runs (9 atoms, 180 k-points, 1,584-point k-mesh for the density of states): 15 to 19 s each on 16 vCPUs (Intel Xeon).", "Of these, the runs added for the analysis of the shells (methods run: r²SCAN) used 4.0 vCPU-minutes.", "Of these, the runs added for the analysis of the band edges (methods run: r²SCAN) used 5.1 vCPU-minutes.", "A calculation may also rest on runs that weren't added for it."]}}